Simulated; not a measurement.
{"property": "segregation of a dopant, solute or vacancy to a planar fault", "host": "GaSb", "host_structure": "zinc-blende", "fault": "coherent twin boundary on (1 1 1)", "guest": "Ca on a site of Ga, at a charge of −1", "series": ["Guests on sites of Ga at the coherent twin boundary on (1 1 1) in zinc-blende GaSb"], "definition": "A segregation energy is that of the cell with the guest at a site, less that with it at the reference, 8.4 Å from the fault's middle. A negative one means that the fault binds the guest. The twin is a rotated one, which keeps the crystal's polarity. The cell has a uniform background of opposite charge, and no free carriers. The record is for this charge alone, which needn't be the stable one. The fault is polar: in r²SCAN an electron's potential energy steps by −0.009 eV across it, as the height rises towards the cation face. So a negative guest lies 0.009 eV higher anywhere below the fault, until free carriers screen the step. Its energies are shifted to count from the crystal on the other side, with the repeated cell's own field taken out. Every method takes r²SCAN's step, so they agree more than they otherwise would.", "method": "r²SCAN, with plane waves and PAW, in a fixed periodic cell of 240 sites, in which the faults lie 18 Å apart and the guest 15.0 Å from its images. The learned potential PET-MAD, which knows no charge, relaxed 20 starts, with the guest or its neighbours pushed off each site. r²SCAN relaxed every atom, from each ideal site, shaken and without symmetry. The plane waves faded out smoothly about a cutoff of 360 eV, with Gaussian smearing of 0.01 eV, and energies are taken to zero width. The k-mesh was 2×2×1, shifted off Γ. The DFT code's search for lower electronic states ran on each final structure, and included magnetic ones. HSE06 and PBEsol repeated the main sites as single points on r²SCAN's structures, at 300 and 300 eV. The structures were scaled by 0.997 for PBEsol, which brings the pure host to that functional's own volume. There is no spin–orbit coupling, and no vibration or temperature. Neighbours are listed out to 3.24 Å, or to 1.22 times the nearest one's distance if that is more.", "known_errors": "No segregation energy has been checked against a measurement. Wider or longer cells moved ten guests' energies by 0.003 eV (3%) on average, and at most by 0.019. A search with about three times the starts, and harder shakes, changed one of 32 cases drawn at random by over 0.01 eV: an interstitial H, by 0.08. None of those guests had a lone pair.", "segregation_energy_on_the_site_nearest_the_fault's_middle_eV": {"r2SCAN": -0.065, "HSE06": -0.057, "PBEsol": -0.065}, "agreement": "The methods agree on the sign. They span 0.008, or 13% of their mean size.", "lowest_site_near_the_fault": {"height_ang": 2.22, "segregation_energy_eV": {"r2SCAN": -0.085, "HSE06": -0.075, "PBEsol": -0.077}}, "sites": [{"height_ang": -1.34, "segregation_energy_eV": {"r2SCAN": -0.065, "HSE06": -0.057, "PBEsol": -0.065}, "r2SCAN": {"without_the_guest": {"stacking": "hexagonal", "neighbours_ang": "3 Sb at 2.657, 1 Sb at 2.672", "bader_charge_e": 0.38}, "neighbours_ang": "1 Sb at 2.932, 3 Sb at 2.940", "move_off_the_site_ang": 0.09, "bader_charge_e": 1.38, "gap_on_a_mesh_that_misses_the_band_edges_eV": 1.0}}, {"height_ang": 2.22, "segregation_energy_eV": {"r2SCAN": -0.085, "HSE06": -0.075, "PBEsol": -0.077}, "r2SCAN": {"without_the_guest": {"stacking": "cubic", "neighbours_ang": "4 Sb at 2.655", "bader_charge_e": 0.38}, "neighbours_ang": "3 Sb at 2.941, 1 Sb at 2.966", "move_off_the_site_ang": 0.11, "bader_charge_e": 1.39, "gap_on_a_mesh_that_misses_the_band_edges_eV": 0.98}}, {"height_ang": -4.88, "segregation_energy_eV": {"r2SCAN": 0.016}, "r2SCAN": {"without_the_guest": {"stacking": "cubic", "neighbours_ang": "4 Sb at 2.655", "bader_charge_e": 0.38}, "neighbours_ang": "4 Sb at 2.932", "move_off_the_site_ang": 0.01, "bader_charge_e": 1.38, "gap_on_a_mesh_that_misses_the_band_edges_eV": 1.01}}, {"height_ang": 5.76, "segregation_energy_eV": {"r2SCAN": 0.003}, "r2SCAN": {"without_the_guest": {"stacking": "cubic", "neighbours_ang": "4 Sb at 2.655", "bader_charge_e": 0.38}, "neighbours_ang": "4 Sb at 2.935", "move_off_the_site_ang": 0.05, "bader_charge_e": 1.38, "gap_on_a_mesh_that_misses_the_band_edges_eV": 1.01}}, {"height_ang": -8.42, "role": "the reference", "stands_at_eV": 0.008, "r2SCAN": {"without_the_guest": {"stacking": "cubic", "neighbours_ang": "4 Sb at 2.655", "bader_charge_e": 0.38}, "neighbours_ang": "4 Sb at 2.935", "move_off_the_site_ang": 0.05, "bader_charge_e": 1.38, "gap_on_a_mesh_that_misses_the_band_edges_eV": 1.01}}], "clean_fault_r2SCAN": {"energy_mJ_per_m2": 21.5, "expansion_along_the_normal_ang": 0.014, "volume_for_each_site_ang3": 28.85}, "perfect_crystal_r2SCAN": {"space_group": "F-43m (216)", "unstrained_cell_to_which_the_indices_refer": {"a_ang": 6.132, "b_ang": 6.132, "c_ang": 6.132, "alpha": 90.0, "beta": 90.0, "gamma": 90.0}, "bulk_modulus_at_fixed_shape_and_sites_GPa": 54, "unstrained_gap_eV": 0.42}, "structures_r2SCAN": {"about": "The atoms are those nearest the guest, in Å from it, with z along the fault's normal.", "cell_ang": [[13.009, -7.511, 0.0], [0.0, 15.021, 0.0], [0.0, 0.0, 35.433]], "at_a_height_of_-1.34_ang": ["Ca 0.000 0.000 0.000", "Sb -0.001 -0.002 2.932", "Sb 2.369 1.367 -1.077", "Sb 0.000 -2.736 -1.077", "Sb -2.369 1.367 -1.078", "Ga 2.194 1.265 3.566", "Ga -2.196 1.265 3.566", "Ga -0.001 -2.537 3.566", "Ga -2.231 3.789 -0.113", "Ga 2.233 3.788 -0.113", "Ga -2.165 -3.828 -0.113", "Ga -4.397 0.037 -0.113", "Ga 4.398 0.038 -0.113", "Ga 2.167 -3.828 -0.112", "Ga 2.227 1.285 -3.680", "Ga 0.001 -2.571 -3.680", "Ga -2.225 1.285 -3.680"], "at_the_reference": ["Ca 0.000 0.000 0.000", "Sb 0.002 0.002 2.933", "Sb 0.002 -2.746 -1.037", "Sb -2.377 1.375 -1.037", "Sb 2.379 1.373 -1.037", "Ga -2.188 -1.263 3.575", "Ga 2.193 -1.263 3.575", "Ga 0.003 2.532 3.575", "Ga -2.170 -3.824 -0.074", "Ga -4.396 0.032 -0.074", "Ga -2.224 3.795 -0.074", "Ga 2.175 -3.824 -0.074", "Ga 2.228 3.794 -0.074", "Ga 4.400 0.033 -0.074", "Ga 0.002 -2.570 -3.641", "Ga -2.225 1.287 -3.640", "Ga 2.229 1.287 -3.640"]}, "run_times": ["r²SCAN relaxation of the perfect crystal, in the DFT code (2 atoms): 9 s on 8 vCPUs (AMD EPYC).", "r²SCAN relaxation of a fault, with single points of it and of the perfect crystal, in the DFT code, 2 runs (20 to 40 atoms): 244 to 371 s each on 16 vCPUs (AMD EPYC, Intel Xeon).", "a search of a guest's sites and forms on the learned potential PET-MAD (240 atoms): 205 s on 16 vCPUs (AMD EPYC).", "r²SCAN runs of the wide cell without a guest, in the DFT code, 2 runs (240 atoms): 55 to 748 s each on 16 vCPUs (AMD EPYC, Intel Xeon).", "r²SCAN relaxation and single point of a guest at one site, in the DFT code, 5 runs (240 atoms): 1,079 to 1,702 s each on 16 vCPUs (AMD EPYC, Intel Xeon).", "HSE06 single points on r²SCAN's structures, in the DFT code (240 atoms): 124 s on one H100.", "PBEsol search for the perfect crystal's volume, in the DFT code (2 atoms): 5 s on 8 vCPUs (AMD EPYC).", "PBEsol single points on r²SCAN's structures, in the DFT code, 2 runs (240 atoms): 20 to 21 s each on one H100.", "PBEsol single points on r²SCAN's structures, in the DFT code (240 atoms): 1,007 s on 16 vCPUs (AMD EPYC)."]}